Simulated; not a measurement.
{"material": "R-3m CuAlO₂(01-12) on P-4m2 InGaSb₂(100) [zincblende (110)]", "family": "junctions of semiconductors and insulators", "design": {"substrate": "InGaSb2", "film": "CuAlO2", "fit": 1}, "method": "One abrupt interface between two stoichiometric slabs in vacuum, at 0 K, with the film strained to the substrate. Indices are on the axes of each space group's standard setting. Each crystal was relaxed beforehand in r²SCAN+rVV10 in VASP. The learned potential PET-MAD ranked its faces and endings, and with D3 chose the arrangement, and but for magnetic metals and some other magnets set the film's thinning and inner displacements and each slab's far face, which DFT holds as they are. r²SCAN+rVV10 in our DFT code (PAW, 480 eV, dipole correction) relaxed up to 6 Å on each side of the interface, and the same atoms of each slab alone, for up to three pairs of endings. The values are those of the pair with the highest work of separation less the cost of its two cuts, which is the potential's less what the bare slabs gain in DFT. Band edges are those of the unstrained bulk crystals in HSE06, plus any spin–orbit shift from r²SCAN in VASP, lined up by the atoms' potentials in each slab's middle, and followed to the interface along any field there.", "check_against_measurements": {"summary": "The valence offsets were compared with published measurements on 103 pairs, whatever face was measured, and the conduction offsets on 40, many of them derived from measured gaps. They were 0.91 and 0.93 eV off (root mean square). Half of the valence offsets were within 0.38 eV, but 19 missed by over 1 eV, and the worst by 3.9 eV. Sorted afterwards, those with a face that is said to be made neutral by a partly filled plane, or with a warning of a field, did no better than predicting no change, and those with a gap of over 6 eV were about 1.2 eV off. The work and the dipole are unchecked. About a fifth of the library was added after this comparison: most of its magnets, ordered alloys and semimetals, every crystal of over 24 atoms, and those with Pr, Nd or a noble gas.", "properties": {"valence offset": {"bar": "missed, with a mean error in a change of 0.92 eV, against a bar of 0.35 and 1.76 for predicting no change", "least_change_taken_as_resolved": "0.95 eV"}, "conduction offset": {"bar": "missed, with a mean error in a change of 0.70 eV, against a bar of 0.35 and 1.42 for predicting no change", "least_change_taken_as_resolved": "0.95 eV"}}}, "known_limit": "Our DFT code often warns that a k-mesh, which is shifted off Γ, lacks the crystal's symmetry. For 107 bulk crystals with that warning, the HSE06 gaps were within 0.1 eV of VASP's. Its effect on the slabs is untested.", "warnings": ["Under this face, InGaSb₂'s ordered cell has planes with unlike shares of In and Ga, where a random alloy's are alike. So its bare levels and the values belong to this ordering and ending, and needn't be the alloy's.", "InGaSb₂ is a small ordered cell, which stands for a crystal whose mixed atoms are usually disordered. Its gap and band edges may differ from a random one's by a few tenths of an eV.", "Nothing tests how far the two crystals would react in time, or whether this interface could be grown. Other faces, endings or oxygen contents can give very different values."], "caution": "Some of these results are doubtful; see the notes after them.", "substrate": {"formula": "InGaSb2", "space_group": "P-4m2", "lattice_lengths_A": [4.445, 4.445, 6.388], "face": "(100)", "cells_in_the_ending": 1, "outer_planes_before_relaxing": "InSb, GaSb at 2.2 Å", "on_the_relaxed_bare_face": "each element's outermost atom lies at a depth of 0.0 Å for Sb, 0.7 Å for In and 2.4 Å for Ga", "hse06_gap_eV": 0.11, "r2scan_rvv10_gap_without_spin_orbit_coupling_eV": 0.06, "spin_orbit_coupling_included": true, "bare_ionisation_energy_eV": 4.44, "bare_electron_affinity_eV": 4.33}, "film": {"formula": "CuAlO2", "space_group": "R-3m", "lattice_lengths_A": [2.834, 2.834, 16.945], "face": "(01-12)", "cells_in_the_ending": 1, "outer_planes_before_relaxing": "O, CuAl at 0.5 Å, O at 1.0 Å, O at 2.4 Å", "on_the_relaxed_bare_face": "each element's outermost atom lies at a depth of 0.0 Å for O, 0.5 Å for Cu and 0.6 Å for Al", "note": "The lattice lengths are the unstrained crystal's, and the bare levels the strained film's.", "hse06_gap_eV": 3.5, "r2scan_rvv10_gap_without_spin_orbit_coupling_eV": 2.24, "spin_orbit_coupling_included": true, "bare_ionisation_energy_eV": 5.97, "bare_electron_affinity_eV": 2.47}, "fit": "5 cells of CuAlO₂(01-12) on 3 of InGaSb₂(100), with [20-2-1] along [001], in 85.2 Å² and 220 atoms; the film is strained by +4.8% and −2.4% in the plane and −0.2% along its normal", "values": {"valence_offset_eV": -1.64, "conduction_offset_eV": 1.74, "work_of_separation_J_per_m2": 0.4, "shortest_distance_across_A": 2.39, "interface_dipole_eV": -0.11, "alignment": "straddling (type I), with the lower conduction edge in InGaSb₂ and the higher valence edge in InGaSb₂"}, "standard_errors": {}, "definitions": {"valence_offset_eV": "The film's valence edge less the substrate's.", "conduction_offset_eV": "The film's conduction edge less the substrate's.", "work_of_separation_J_per_m2": "The energy to part the interface into two relaxed slabs, with the film still strained.", "shortest_distance_across_A": "The shortest distance between an atom of the substrate and one of the film.", "interface_dipole_eV": "How far joining raises the film's levels against the substrate's, from where a common vacuum level puts them."}, "search": ["the learned potential PET-MAD, with D3's dispersion, relaxed 32 placings of 2 pairs of endings, and has a work of separation of 0.34 J/m² for this one", "InGaSb₂ ends, before relaxing and in one cell of its face, in InSb, GaSb at 2.2 Å", "CuAlO₂ ends, before relaxing and in one cell of its face, in O, CuAl at 0.5 Å, O at 1.0 Å, O at 2.4 Å", "InGaSb₂'s indices are on its ordered cell's axes, and its (100) is the (110) face of its parent zincblende"], "other_endings": ["in the same DFT with InGaSb₂ ending in GaSb, InSb at 2.2 Å, which ranks 0.11 J/m² behind: valence offset −1.60 eV, conduction offset +1.78 eV, dipole −0.23 eV and work of separation 0.29 J/m², with a bare ionisation energy of 4.59 eV for InGaSb₂ and O–Ga nearest across (its joined cell's furthest atom, of Ga, moved 0.77 Å)"], "bonding": "shortest distance across 2.39 Å (O–In, the film's atom first); contacts within 1.17 times their covalent radii and 0.7 Å of both atoms' shortest: O–In 1.2 per nm² at 2.39 Å, Al–Sb 1.2 per nm² at 2.95 Å, Cu–Sb 2.3 per nm² at 3.05–3.14 Å", "structure": {"cell_A": [[0.0, 6.388, 0.0], [-13.334, 0.0, 0.0], [0.0, 0.0, 53.76]], "symbols": "Ga Sb In Sb Ga Sb In Sb Ga Sb In Sb Ga Sb In Sb Ga Sb In Sb Ga Sb In Sb Ga Sb In Sb Ga Sb In Sb Ga Sb In Sb Ga Sb In Sb Ga Sb In Sb Ga Sb In Sb Ga Sb In Sb Ga Sb In Sb Ga Sb In Sb O Cu Al O O Cu Al O O Cu Al O O Cu Al O O Cu Al O O Cu Al O O Cu Al O O Cu Al O O Cu Al O O Cu Al O O Cu Al O O Cu Al O O Cu Al O O Cu Al O O Cu Al O O Cu Al O O Cu Al O O Cu Al O O Cu Al O O Cu Al O O Cu Al O O Cu Al O O Cu Al O O Cu Al O O Cu Al O O Cu Al O O Cu Al O O Cu Al O O Cu Al O O Cu Al O O Cu Al O O Cu Al O O Cu Al O O Cu Al O O Cu Al O O Cu Al O O Cu Al O O Cu Al O O Cu Al O O Cu Al O", "substrate_atoms": 60, "positions_from_the_learned_potential_A": [[-6.67, 2.76, 7.6], [-8.89, 1.56, 6.74], [-8.89, 0.08, 9.17], [-6.67, 4.74, 9.33], [-6.67, 3.19, 11.5], [-8.89, 1.71, 11.5], [-8.89, 0.0, 13.72], [-6.67, 4.68, 13.72], [-6.67, 3.19, 15.94], [-8.89, 1.71, 15.94], [-8.89, 0.0, 18.17], [-6.67, 4.68, 18.17], [-6.67, 3.19, 20.39], [-8.89, 1.71, 20.39], [-8.88, 0.05, 22.66], [-6.7, 4.69, 22.61], [-6.74, 3.31, 24.91], [-8.85, 1.64, 24.99], [-8.91, 5.98, 27.02], [-6.56, 4.49, 27.3], [-2.23, 2.76, 7.6], [-4.45, 1.56, 6.74], [-4.44, 0.08, 9.17], [-2.22, 4.74, 9.33], [-2.22, 3.19, 11.5], [-4.44, 1.71, 11.5], [-4.44, 0.0, 13.72], [-2.22, 4.68, 13.72], [-2.22, 3.19, 15.94], [-4.44, 1.71, 15.94], [-4.44, 0.0, 18.17], [-2.22, 4.68, 18.17], [-2.22, 3.19, 20.39], [-4.44, 1.71, 20.39], [-4.45, 0.0, 22.62], [-2.23, 4.68, 22.61], [-2.25, 3.3, 24.92], [-4.51, 1.88, 24.75], [-4.59, 6.3, 26.64], [-2.33, 4.81, 27.12], [-11.11, 2.76, 7.6], [-0.0, 1.56, 6.74], [-13.33, 0.08, 9.17], [-11.11, 4.74, 9.33], [-11.11, 3.19, 11.5], [0.0, 1.71, 11.5], [0.0, 0.0, 13.72], [-11.11, 4.68, 13.72], [-11.11, 3.19, 15.94], [0.0, 1.71, 15.94], [0.0, 0.0, 18.17], [-11.11, 4.68, 18.17], [-11.11, 3.19, 20.39], [0.0, 1.71, 20.39], [-0.02, 0.01, 22.62], [-11.09, 4.71, 22.55], [-11.01, 3.18, 24.71], [-13.32, 1.81, 24.79], [-13.23, 5.95, 26.41], [-11.12, 4.29, 27.05], [-8.0, 1.79, 47.02], [-8.83, 3.35, 46.5], [-6.27, 1.61, 46.44], [-7.02, 6.21, 46.04], [-6.37, 1.85, 44.62], [-7.2, 3.4, 44.11], [-7.2, 0.19, 44.15], [-5.38, 6.23, 43.61], [-7.41, 0.63, 42.32], [-8.25, 2.18, 41.79], [-5.59, 0.27, 41.79], [-9.09, 3.73, 41.26], [-5.78, 0.68, 39.97], [-6.61, 2.23, 39.44], [-9.28, 4.14, 39.44], [-7.44, 3.78, 38.91], [-6.8, 5.83, 37.61], [-7.63, 0.99, 37.08], [-7.63, 4.19, 37.08], [-8.47, 2.55, 36.55], [-7.82, 4.6, 35.26], [-5.99, 1.04, 34.73], [-8.66, 2.96, 34.73], [-6.84, 2.59, 34.19], [-8.86, 3.37, 32.9], [-7.04, 6.2, 32.39], [-7.04, 3.03, 32.36], [-7.89, 1.34, 31.87], [-7.29, 3.41, 30.51], [-8.1, 5.0, 29.96], [-8.0, 1.67, 30.07], [-6.3, 1.44, 29.46], [-10.67, 0.51, 47.02], [-11.5, 2.07, 46.5], [-8.94, 0.33, 46.44], [-9.69, 4.93, 46.04], [-9.03, 0.58, 44.62], [-9.87, 2.13, 44.11], [-9.87, 5.3, 44.15], [-8.05, 4.95, 43.61], [-10.08, 5.74, 42.32], [-10.92, 0.9, 41.79], [-8.25, 5.38, 41.79], [-11.75, 2.46, 41.26], [-8.44, 5.79, 39.97], [-9.28, 0.95, 39.44], [-11.94, 2.87, 39.44], [-10.11, 2.5, 38.91], [-9.47, 4.55, 37.61], [-10.3, 6.11, 37.08], [-10.3, 2.91, 37.08], [-11.13, 1.27, 36.55], [-10.49, 3.32, 35.26], [-8.66, 6.15, 34.73], [-11.32, 1.68, 34.73], [-9.5, 1.31, 34.21], [-11.52, 2.1, 32.91], [-9.69, 4.92, 32.41], [-9.7, 1.75, 32.39], [-10.51, 0.09, 31.92], [-9.89, 2.11, 30.49], [-10.76, 3.69, 30.0], [-10.68, 0.39, 30.13], [-8.97, 0.21, 29.34], [-0.0, 5.63, 47.02], [-0.83, 0.8, 46.5], [-11.6, 5.44, 46.44], [-12.35, 3.65, 46.04], [-11.7, 5.69, 44.62], [-12.54, 0.85, 44.11], [-12.53, 4.02, 44.15], [-10.72, 3.67, 43.61], [-12.74, 4.46, 42.32], [-0.25, 6.01, 41.79], [-10.92, 4.1, 41.79], [-1.09, 1.18, 41.26], [-11.11, 4.51, 39.97], [-11.94, 6.06, 39.44], [-1.28, 1.59, 39.44], [-12.78, 1.22, 38.91], [-12.13, 3.28, 37.61], [-12.97, 4.83, 37.08], [-12.97, 1.63, 37.08], [-0.47, 6.38, 36.55], [-13.16, 2.04, 35.26], [-11.32, 4.87, 34.73], [-0.66, 0.4, 34.73], [-12.16, 0.04, 34.21], [-0.87, 0.84, 32.91], [-12.36, 3.66, 32.43], [-12.38, 0.48, 32.4], [-13.2, 5.21, 31.96], [-12.54, 0.86, 30.54], [-0.01, 2.43, 30.11], [-13.33, 5.46, 30.16], [-11.58, 5.3, 29.62], [-2.67, 4.35, 47.02], [-3.5, 5.91, 46.5], [-0.94, 4.16, 46.44], [-1.69, 2.38, 46.04], [-1.03, 4.41, 44.62], [-1.87, 5.96, 44.11], [-1.87, 2.74, 44.15], [-0.05, 2.39, 43.61], [-2.08, 3.18, 42.32], [-2.92, 4.74, 41.79], [-0.25, 2.82, 41.79], [-3.75, 6.29, 41.26], [-0.44, 3.23, 39.97], [-1.28, 4.78, 39.44], [-3.94, 0.31, 39.44], [-2.11, 6.33, 38.91], [-1.47, 2.0, 37.61], [-2.3, 3.55, 37.08], [-2.3, 0.36, 37.08], [-3.13, 5.1, 36.55], [-2.49, 0.77, 35.26], [-0.66, 3.6, 34.73], [-3.32, 5.51, 34.73], [-1.51, 5.15, 34.2], [-3.54, 5.94, 32.89], [-1.72, 2.38, 32.39], [-1.73, 5.58, 32.36], [-2.56, 3.93, 31.85], [-1.85, 5.97, 30.49], [-2.76, 1.12, 30.02], [-2.65, 4.17, 29.98], [-0.83, 3.95, 29.61], [-5.34, 3.07, 47.02], [-6.16, 4.63, 46.5], [-3.6, 2.89, 46.44], [-4.35, 1.1, 46.04], [-3.7, 3.13, 44.62], [-4.54, 4.68, 44.11], [-4.53, 1.47, 44.15], [-2.72, 1.12, 43.61], [-4.74, 1.91, 42.32], [-5.59, 3.46, 41.79], [-2.92, 1.54, 41.79], [-6.42, 5.01, 41.26], [-3.11, 1.95, 39.97], [-3.94, 3.5, 39.44], [-6.61, 5.42, 39.44], [-4.78, 5.06, 38.91], [-4.13, 0.72, 37.61], [-4.97, 2.27, 37.08], [-4.97, 5.47, 37.08], [-5.8, 3.82, 36.55], [-5.16, 5.88, 35.26], [-3.32, 2.32, 34.73], [-5.99, 4.23, 34.73], [-4.17, 3.87, 34.18], [-6.2, 4.66, 32.89], [-4.37, 1.11, 32.38], [-4.38, 4.3, 32.33], [-5.24, 2.65, 31.85], [-4.58, 4.69, 30.45], [-5.44, 6.26, 29.93], [-5.35, 2.94, 30.01], [-3.61, 2.65, 29.51]], "relaxed_positions_A": [[-6.67, 2.76, 7.6], [-8.89, 1.56, 6.74], [-8.89, 0.08, 9.17], [-6.67, 4.74, 9.33], [-6.67, 3.19, 11.5], [-8.89, 1.71, 11.5], [-8.89, 0.0, 13.72], [-6.67, 4.68, 13.72], [-6.67, 3.19, 15.94], [-8.89, 1.71, 15.94], [-8.89, 0.0, 18.17], [-6.67, 4.68, 18.17], [-6.67, 3.19, 20.39], [-8.89, 1.71, 20.39], [-8.87, 0.04, 22.65], [-6.69, 4.69, 22.61], [-6.75, 3.3, 24.88], [-8.86, 1.64, 24.98], [-8.93, 5.99, 27.03], [-6.59, 4.46, 27.29], [-2.23, 2.76, 7.6], [-4.45, 1.56, 6.74], [-4.44, 0.08, 9.17], [-2.22, 4.74, 9.33], [-2.22, 3.19, 11.5], [-4.44, 1.71, 11.5], [-4.44, 0.0, 13.72], [-2.22, 4.68, 13.72], [-2.22, 3.19, 15.94], [-4.44, 1.71, 15.94], [-4.44, 0.0, 18.17], [-2.22, 4.68, 18.17], [-2.22, 3.19, 20.39], [-4.44, 1.71, 20.39], [-4.45, 0.01, 22.64], [-2.23, 4.68, 22.62], [-2.25, 3.29, 24.92], [-4.51, 1.88, 24.78], [-4.61, 6.31, 26.69], [-2.34, 4.81, 27.12], [-11.11, 2.76, 7.6], [-0.0, 1.56, 6.74], [-13.33, 0.08, 9.17], [-11.11, 4.74, 9.33], [-11.11, 3.19, 11.5], [0.0, 1.71, 11.5], [0.0, 0.0, 13.72], [-11.11, 4.68, 13.72], [-11.11, 3.19, 15.94], [0.0, 1.71, 15.94], [0.0, 0.0, 18.17], [-11.11, 4.68, 18.17], [-11.11, 3.19, 20.39], [0.0, 1.71, 20.39], [-0.03, 0.01, 22.62], [-11.09, 4.72, 22.54], [-11.02, 3.2, 24.68], [-13.31, 1.81, 24.82], [-13.23, 5.99, 26.49], [-11.13, 4.25, 27.06], [-8.0, 1.78, 47.02], [-8.82, 3.34, 46.49], [-6.26, 1.59, 46.43], [-7.01, 6.19, 46.03], [-6.36, 1.84, 44.61], [-7.2, 3.39, 44.11], [-7.19, 0.18, 44.15], [-5.38, 6.21, 43.61], [-7.4, 0.61, 42.31], [-8.25, 2.17, 41.79], [-5.58, 0.25, 41.78], [-9.08, 3.72, 41.26], [-5.77, 0.66, 39.96], [-6.6, 2.21, 39.43], [-9.27, 4.13, 39.43], [-7.44, 3.76, 38.9], [-6.79, 5.82, 37.61], [-7.63, 0.98, 37.08], [-7.63, 4.17, 37.08], [-8.46, 2.53, 36.55], [-7.82, 4.58, 35.25], [-5.98, 1.03, 34.73], [-8.65, 2.94, 34.73], [-6.83, 2.57, 34.18], [-8.85, 3.36, 32.9], [-7.03, 6.19, 32.38], [-7.03, 3.02, 32.35], [-7.88, 1.34, 31.86], [-7.28, 3.41, 30.51], [-8.12, 5.0, 29.98], [-8.0, 1.67, 30.07], [-6.29, 1.44, 29.45], [-10.66, 0.5, 47.02], [-11.49, 2.06, 46.49], [-8.93, 0.32, 46.43], [-9.68, 4.92, 46.03], [-9.03, 0.56, 44.61], [-9.87, 2.11, 44.11], [-9.86, 5.29, 44.15], [-8.04, 4.93, 43.61], [-10.07, 5.72, 42.31], [-10.91, 0.89, 41.79], [-8.25, 5.36, 41.78], [-11.75, 2.44, 41.26], [-8.44, 5.77, 39.96], [-9.27, 0.93, 39.43], [-11.94, 2.85, 39.43], [-10.1, 2.49, 38.9], [-9.46, 4.54, 37.61], [-10.29, 6.09, 37.08], [-10.29, 2.9, 37.08], [-11.13, 1.25, 36.55], [-10.48, 3.31, 35.25], [-8.65, 6.14, 34.73], [-11.32, 1.66, 34.73], [-9.49, 1.3, 34.2], [-11.51, 2.09, 32.91], [-9.68, 4.91, 32.39], [-9.69, 1.74, 32.38], [-10.51, 0.09, 31.91], [-9.89, 2.11, 30.5], [-10.74, 3.7, 30.03], [-10.69, 0.4, 30.13], [-8.97, 0.21, 29.33], [0.0, 5.61, 47.02], [-0.82, 0.78, 46.49], [-11.6, 5.43, 46.43], [-12.35, 3.64, 46.03], [-11.69, 5.67, 44.61], [-12.53, 0.83, 44.11], [-12.53, 4.01, 44.15], [-10.71, 3.66, 43.61], [-12.74, 4.45, 42.31], [-0.25, 6.0, 41.79], [-10.91, 4.08, 41.78], [-1.08, 1.16, 41.26], [-11.1, 4.49, 39.96], [-11.94, 6.05, 39.43], [-1.27, 1.57, 39.43], [-12.77, 1.21, 38.9], [-12.13, 3.26, 37.61], [-12.96, 4.81, 37.08], [-12.96, 1.62, 37.08], [-0.46, 6.36, 36.55], [-13.15, 2.03, 35.25], [-11.32, 4.86, 34.73], [-0.65, 0.39, 34.73], [-12.16, 0.03, 34.2], [-0.86, 0.83, 32.91], [-12.36, 3.65, 32.43], [-12.38, 0.47, 32.4], [-13.2, 5.21, 31.95], [-12.54, 0.86, 30.53], [-0.02, 2.42, 30.09], [-13.32, 5.45, 30.16], [-11.58, 5.3, 29.61], [-2.66, 4.33, 47.02], [-3.49, 5.89, 46.49], [-0.93, 4.15, 46.43], [-1.68, 2.36, 46.03], [-1.03, 4.39, 44.61], [-1.86, 5.95, 44.11], [-1.86, 2.73, 44.15], [-0.04, 2.38, 43.61], [-2.07, 3.17, 42.31], [-2.91, 4.72, 41.79], [-0.25, 2.81, 41.78], [-3.75, 6.27, 41.26], [-0.44, 3.22, 39.96], [-1.27, 4.77, 39.43], [-3.94, 0.3, 39.43], [-2.1, 6.32, 38.9], [-1.46, 1.98, 37.61], [-2.29, 3.54, 37.08], [-2.29, 0.34, 37.08], [-3.13, 5.09, 36.55], [-2.48, 0.75, 35.25], [-0.65, 3.58, 34.73], [-3.32, 5.5, 34.73], [-1.5, 5.13, 34.19], [-3.53, 5.94, 32.89], [-1.72, 2.38, 32.39], [-1.72, 5.57, 32.36], [-2.56, 3.92, 31.84], [-1.85, 5.97, 30.49], [-2.76, 1.12, 30.02], [-2.65, 4.17, 29.98], [-0.83, 3.95, 29.62], [-5.33, 3.06, 47.02], [-6.16, 4.61, 46.49], [-3.6, 2.87, 46.43], [-4.35, 1.08, 46.03], [-3.69, 3.12, 44.61], [-4.53, 4.67, 44.11], [-4.53, 1.45, 44.15], [-2.71, 1.1, 43.61], [-4.74, 1.89, 42.31], [-5.58, 3.44, 41.79], [-2.91, 1.53, 41.78], [-6.41, 5.0, 41.26], [-3.1, 1.94, 39.96], [-3.94, 3.49, 39.43], [-6.6, 5.41, 39.43], [-4.77, 5.04, 38.9], [-4.13, 0.71, 37.61], [-4.96, 2.26, 37.08], [-4.96, 5.45, 37.08], [-5.79, 3.81, 36.55], [-5.15, 5.86, 35.25], [-3.32, 2.3, 34.73], [-5.98, 4.22, 34.73], [-4.16, 3.85, 34.18], [-6.19, 4.65, 32.89], [-4.37, 1.1, 32.37], [-4.37, 4.3, 32.33], [-5.23, 2.64, 31.84], [-4.58, 4.69, 30.45], [-5.43, 6.26, 29.93], [-5.35, 2.94, 30.0], [-3.61, 2.66, 29.51]], "largest_force_eV_per_A": 0.033}, "notes_on_the_results": {"warnings": ["r²SCAN inverts InGaSb₂'s bands, at least with spin–orbit coupling, so its shifts are those of its p and s levels at Γ, which were told apart once beforehand. Its edges are less sure for that."]}, "run_times": ["structure search with the learned potential PET-MAD and D3 (220 atoms): 463 s on 16 vCPUs (Intel Xeon).", "r²SCAN+rVV10 potentials and edges of a bulk crystal in our DFT code, 2 runs (4 atoms): 4 to 5 s each on 16 vCPUs (AMD EPYC).", "HSE06 band edges of a bulk crystal in our DFT code, 2 runs (4 atoms): 6 s each on 16 vCPUs (AMD EPYC).", "r²SCAN+rVV10 relaxation of a slab in our DFT code, 5 runs (60 to 220 atoms): 132 to 1,023 s each on 16 vCPUs (AMD EPYC).", "r²SCAN+rVV10 single point of a slab in our DFT code, 5 runs (60 to 220 atoms): 35 to 456 s each on 16 vCPUs (AMD EPYC)."]}